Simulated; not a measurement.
{"series": "Pairs of La on a site of Ca with a defect on a site of Ca in fluorite-type CaF2, at the charge 0", "what_changes": "the partner", "about": "These values are gathered from the members' own records, and the series may have further members that aren't given here. A pair of members is compared in the methods that have both. The methods disagree on it if two put it in opposite orders, each by more than any stated margin, and it's otherwise too close to tell if one is within that margin. Signs are counted likewise. A percentage is null where the mean size is within the margin. Agreement between methods doesn't show that they're right.", "quantities": [{"quantity": "the relaxation volume, in Å³", "methods_and_checks": ["Plane-wave PAW DFT, from supercells' stresses, with each method on its own lattice. Against measurements, and as a share of their mean size, HSE06 missed the volumes of 12 dopants in Si, Ge, GaAs and diamond by 20% on average, the pressure shifts of 16 levels in Si, Ge, GaAs and InP by 19%, and the traceless dipoles of 6 defects in Si and diamond by 26%, with every clear sign right. Most of those levels' shifts are largely the band's own. No other host was checked, and so no oxide or nitride."], "members": [{"member": "La on a site of Ca", "HSE06": 23.4, "DD-r²SCAN": 24.0, "r²SCAN": 24.3}, {"member": "Na on a site of Ca", "HSE06": 11.1, "DD-r²SCAN": 10.8, "r²SCAN": 10.7}, {"member": "a vacancy of Ca", "HSE06": 16.1, "r²SCAN": 14.9, "HSEsol": 15.2}], "agreement": {"margin": 0.7, "all methods": {"on_each_member's_sign": {"agree": 3, "disagree": 0}, "on_each_pair's_order": {"agree": 3, "disagree": 0}}, "r²SCAN against HSE06": {"on_each_member's_sign": {"agree": 3, "disagree": 0}, "on_each_pair's_order": {"agree": 3, "disagree": 0}, "mean_difference": -0.233, "mean_absolute_difference_as_percent_of_the_mean_size": 4.9, "mean_absolute_difference_in_changes_between_members_as_percent_of_their_mean_size": 17.1}, "DD-r²SCAN against HSE06": {"on_each_member's_sign": {"agree": 2, "disagree": 0}, "on_each_pair's_order": {"agree": 1, "disagree": 0}, "mean_difference": 0.15, "mean_absolute_difference_as_percent_of_the_mean_size": 2.6, "mean_absolute_difference_in_changes_between_members_as_percent_of_their_mean_size": 7.3}}}]}